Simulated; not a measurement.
{"formula": "Cs3ScAs2", "space_group": "Ibam", "property": "band gap", "method": {"name": "HSE06, without phonons or spin–orbit coupling, but for the values that name the coupling", "program": "dft", "known_error": "In our tests on 150 semiconductors to which it gave 1 to 4 eV, HSE06 missed the measured gap by 0.3 eV on average, and was up to about 1 eV too narrow in ionic ones."}, "structure": {"cell": {"a": 8.489, "b": 15.718, "c": 7.117}, "sites": [["Cs", "4a", 0, 0, 0.25], ["Cs", "8j", 0.228, 0.3173, 0], ["Sc", "4b", 0.5, 0, 0.25], ["As", "8j", 0.172, 0.5887, 0]], "relaxed_in": "r²SCAN+rVV10", "starting_structure": "a guess, made by putting other elements into a known structure and scaling its cell"}, "values": {"band_gap_eV": 1.27, "gap_type": "direct", "valence_top_at": "Γ", "conduction_bottom_at": "Γ", "least_direct_gap_eV": 1.27, "band_gap_with_spin_orbit_eV": 1.27}, "ground_state": {"method": "r²SCAN+rVV10", "program": "dft", "energy_above_hull_meV_per_atom": 0, "band_gap_eV": 0.92, "magnetic_order": "none"}, "notes_on_the_results": {"notes": ["Spin–orbit coupling doesn't change the gap in r²SCAN on this structure, and so is taken not to change HSE06's."]}, "run_times": {"this_property": ["HSE06 single point (12 atoms, 32 k-points): 18 s on 16 vCPUs (AMD EPYC).", "r²SCAN single point, 2 runs (12 atoms): 11 s (24 k-points) and 18 s (96 k-points) on 4 vCPUs.", "r²SCAN single point with band energies (12 atoms, 24 k-points, bands at 46 k-points): 12 s on 16 vCPUs (AMD EPYC).", "r²SCAN single point with band energies (12 atoms, 24 k-points, bands at 4 k-points): 15 s on 4 vCPUs (Intel Xeon).", "r²SCAN+SOC single point with band energies (12 atoms, 24 k-points, with a search for the band edges over many further k-points): 17 s on 16 vCPUs (AMD EPYC).", "Together these used 15 vCPU-minutes.", "Of these, the runs added for a study of the band edges with spin–orbit coupling (methods run: r²SCAN, r²SCAN+SOC) used 11 vCPU-minutes.", "A calculation may also rest on runs that weren't added for it."]}}